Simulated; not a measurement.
{"series": "Guests on sites of As at the antiphase boundary on (1 1 0) in zinc-blende GaAs", "what_changes": "the guest", "about": "These values are gathered from the members' own records, and the series may have further members that aren't given here. A pair of members is compared in the methods that have both. The methods disagree on it if two put it in opposite orders, each by more than any stated margin, and it's otherwise too close to tell if one is within that margin. Signs are counted likewise. A percentage is null where the mean size is within the margin. Agreement between methods doesn't show that they're right.", "quantities": [{"quantity": "the segregation energy on the site nearest the fault's middle, in eV", "methods_and_checks": ["Each energy is against a site far from the fault, and is negative where the fault binds the guest. r²SCAN relaxed a member in VASP 6.6.1, with plane waves and PAW, and any other functional is a single point on that structure, scaled to its own volume but for HSE06, which had one k-point and adds r²SCAN's change from that to its mesh. No segregation energy has been checked against a measurement. Any checks and tests that are quoted were made in another program, our DFT code, on like cells. On 33 cases in semiconductors, the two programs' segregation energies differed on average by 0.005 eV (2%) in r²SCAN and 0.004 (2%) in HSE06, and at most by 0.04 of 1.5 eV."], "members": [{"member": "a vacancy of As, at a charge of +1", "note": "The two farthest sites differ by 0.069 eV, or 7% of the largest energy near the fault, so the reference is that uncertain.", "r2SCAN": -0.943, "HSE06": -0.978, "PBEsol": -0.75}, {"member": "C on a site of As, at a charge of −1", "note": "The two farthest sites differ by 0.058 eV, or 50% of the largest energy near the fault, so the reference is that uncertain.", "r2SCAN": 0.116, "HSE06": 0.097, "PBEsol": 0.075}, {"member": "N on a site of As, neutral", "note": "The two farthest sites differ by 0.083 eV, or 22% of the largest energy near the fault, so the reference is that uncertain.", "r2SCAN": 0.384, "HSE06": 0.363, "PBEsol": 0.33}, {"member": "O on a site of As, at a charge of +1", "note": "The two farthest sites differ by 0.094 eV, or 40% of the largest energy near the fault, so the reference is that uncertain. At some sites the cell has almost no gap, so a level is partly filled, and the guest needn't have the cell's charge.", "r2SCAN": -0.053, "HSE06": 0.371, "PBEsol": -0.155}, {"member": "Si on a site of As, at a charge of −1", "r2SCAN": -0.417, "HSE06": -0.421, "PBEsol": -0.374}, {"member": "P on a site of As, neutral", "note": "The two farthest sites differ by 0.015 eV, or 54% of the largest energy near the fault, so the reference is that uncertain.", "r2SCAN": 0.028, "HSE06": 0.025, "PBEsol": 0.022}, {"member": "S on a site of As, at a charge of +1", "note": "The two farthest sites differ by 0.029 eV, or 6% of the largest energy near the fault, so the reference is that uncertain.", "r2SCAN": 0.458, "HSE06": 0.453, "PBEsol": 0.414}, {"member": "Ge on a site of As, at a charge of −1", "r2SCAN": -0.349, "HSE06": -0.364, "PBEsol": -0.308}, {"member": "Se on a site of As, at a charge of +1", "r2SCAN": 0.387, "HSE06": 0.389, "PBEsol": 0.35}, {"member": "Sn on a site of As, at a charge of −1", "note": "The two farthest sites differ by 0.064 eV, or 12% of the largest energy near the fault, so the reference is that uncertain.", "r2SCAN": -0.543, "HSE06": -0.543, "PBEsol": -0.458}, {"member": "Sb on a site of As, neutral", "note": "The two farthest sites differ by 0.036 eV, or 17% of the largest energy near the fault, so the reference is that uncertain.", "r2SCAN": -0.212, "HSE06": -0.2, "PBEsol": -0.174}, {"member": "Te on a site of As, at a charge of +1", "r2SCAN": 0.177, "HSE06": 0.188, "PBEsol": 0.171}, {"member": "Bi on a site of As, neutral", "note": "The two farthest sites differ by 0.050 eV, or 17% of the largest energy near the fault, so the reference is that uncertain.", "r2SCAN": -0.289, "HSE06": -0.272, "PBEsol": -0.237}], "agreement": {"margin": 0.01, "all methods": {"on_each_member's_sign": {"agree": 12, "disagree": 1}, "on_each_pair's_order": {"agree": 73, "disagree": 3, "too_close_to_tell": 2}}, "HSE06 against r2SCAN": {"on_each_member's_sign": {"agree": 12, "disagree": 1}, "on_each_pair's_order": {"agree": 73, "disagree": 3, "too_close_to_tell": 2}, "mean_difference": 0.028, "mean_absolute_difference_as_percent_of_the_mean_size": 13.0, "mean_absolute_difference_in_changes_between_members_as_percent_of_their_mean_size": 16.8}, "PBEsol against r2SCAN": {"on_each_member's_sign": {"agree": 13, "disagree": 0}, "on_each_pair's_order": {"agree": 77, "disagree": 0, "too_close_to_tell": 1}, "mean_difference": 0.0125, "mean_absolute_difference_as_percent_of_the_mean_size": 17.0, "mean_absolute_difference_in_changes_between_members_as_percent_of_their_mean_size": 17.5}}}, {"quantity": "the segregation energy on the next site, 3.0 Å from the fault's middle, in eV", "methods_and_checks": ["Each energy is against a site far from the fault, and is negative where the fault binds the guest. r²SCAN relaxed a member in VASP 6.6.1, with plane waves and PAW, and any other functional is a single point on that structure, scaled to its own volume but for HSE06, which had one k-point and adds r²SCAN's change from that to its mesh. No segregation energy has been checked against a measurement. Any checks and tests that are quoted were made in another program, our DFT code, on like cells. On 33 cases in semiconductors, the two programs' segregation energies differed on average by 0.005 eV (2%) in r²SCAN and 0.004 (2%) in HSE06, and at most by 0.04 of 1.5 eV."], "members": [{"member": "a vacancy of As, at a charge of +1", "note": "The two farthest sites differ by 0.069 eV, or 7% of the largest energy near the fault, so the reference is that uncertain.", "r2SCAN": -0.2, "HSE06": -0.183, "PBEsol": -0.214}, {"member": "C on a site of As, at a charge of −1", "note": "The two farthest sites differ by 0.058 eV, or 50% of the largest energy near the fault, so the reference is that uncertain.", "r2SCAN": -0.073, "HSE06": -0.077, "PBEsol": -0.074}, {"member": "N on a site of As, neutral", "note": "The two farthest sites differ by 0.083 eV, or 22% of the largest energy near the fault, so the reference is that uncertain.", "r2SCAN": -0.19, "HSE06": -0.194, "PBEsol": -0.182}, {"member": "O on a site of As, at a charge of +1", "note": "The two farthest sites differ by 0.094 eV, or 40% of the largest energy near the fault, so the reference is that uncertain. At some sites the cell has almost no gap, so a level is partly filled, and the guest needn't have the cell's charge.", "r2SCAN": -0.237, "HSE06": -0.233, "PBEsol": -0.225}, {"member": "Si on a site of As, at a charge of −1", "r2SCAN": 0.045, "HSE06": 0.046, "PBEsol": 0.039}, {"member": "P on a site of As, neutral", "note": "The two farthest sites differ by 0.015 eV, or 54% of the largest energy near the fault, so the reference is that uncertain.", "r2SCAN": -0.023, "HSE06": -0.023, "PBEsol": -0.022}, {"member": "S on a site of As, at a charge of +1", "note": "The two farthest sites differ by 0.029 eV, or 6% of the largest energy near the fault, so the reference is that uncertain.", "r2SCAN": -0.076, "HSE06": -0.078, "PBEsol": -0.075}, {"member": "Ge on a site of As, at a charge of −1", "r2SCAN": 0.05, "HSE06": 0.052, "PBEsol": 0.044}, {"member": "Se on a site of As, at a charge of +1", "r2SCAN": -0.042, "HSE06": -0.043, "PBEsol": -0.042}, {"member": "Sn on a site of As, at a charge of −1", "note": "The two farthest sites differ by 0.064 eV, or 12% of the largest energy near the fault, so the reference is that uncertain.", "r2SCAN": 0.081, "HSE06": 0.085, "PBEsol": 0.075}, {"member": "Sb on a site of As, neutral", "note": "The two farthest sites differ by 0.036 eV, or 17% of the largest energy near the fault, so the reference is that uncertain.", "r2SCAN": 0.041, "HSE06": 0.044, "PBEsol": 0.04}, {"member": "Te on a site of As, at a charge of +1", "r2SCAN": 0.005, "HSE06": 0.006, "PBEsol": 0.004}, {"member": "Bi on a site of As, neutral", "note": "The two farthest sites differ by 0.050 eV, or 17% of the largest energy near the fault, so the reference is that uncertain.", "r2SCAN": 0.049, "HSE06": 0.051, "PBEsol": 0.047}], "agreement": {"margin": 0.01, "all methods": {"on_each_member's_sign": {"agree": 12, "disagree": 0, "too_close_to_tell": 1}, "on_each_pair's_order": {"agree": 70, "disagree": 1, "too_close_to_tell": 7}}, "HSE06 against r2SCAN": {"on_each_member's_sign": {"agree": 12, "disagree": 0, "too_close_to_tell": 1}, "on_each_pair's_order": {"agree": 70, "disagree": 0, "too_close_to_tell": 8}, "mean_difference": 0.00177, "mean_absolute_difference_as_percent_of_the_mean_size": 4.0, "mean_absolute_difference_in_changes_between_members_as_percent_of_their_mean_size": 4.4}, "PBEsol against r2SCAN": {"on_each_member's_sign": {"agree": 12, "disagree": 0, "too_close_to_tell": 1}, "on_each_pair's_order": {"agree": 70, "disagree": 0, "too_close_to_tell": 8}, "mean_difference": -0.00115, "mean_absolute_difference_as_percent_of_the_mean_size": 5.3, "mean_absolute_difference_in_changes_between_members_as_percent_of_their_mean_size": 5.9}}}]}